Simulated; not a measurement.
{"formula": "CsGe3TaO9", "space_group": "P-6c2", "property": "Bader charges", "method": {"name": "r²SCAN, with Bader's analysis of the density", "program": "our DFT code", "known_error": "In our tests on over 100 crystals, our DFT code's and VASP's mean charges of an element differed by 0.01 e in the median, and by about 0.3 e at most, in perchlorates, where our DFT code's match a calculation with all the electrons."}, "notes": ["A Bader charge is not an oxidation state: in a salt it's usually smaller, and in an alloy it also counts how the atoms share the space.", "Our own script averages the atoms' charges, and gives any maximum of the density on a bond between two like atoms of a non-metal or metalloid to those atoms.", "The values leave out spin–orbit coupling.", "The remaining notes are on the crystal's structure and ground state.", "In a wide-gap oxide of Ti, V, Nb, Ta, Mo or W, the gap in r²SCAN is typically 0 to 15% below the measured edge of absorption, by our tests."], "values": {"mean_charges_e": {"Cs": 0.91, "Ge": 2.53, "Ta": 3.13, "O": -1.29}, "mean_basin_volumes_Å3": {"Cs": 35.8, "Ge": 7.9, "Ta": 8.9, "O": 16.8}}, "structure": {"cell": {"a": 7.182, "c": 10.179}, "sites": [["Cs", "2a", 0, 0, 0], ["Ge", "6k", 0.4611, 0.0458, 0.25], ["Ta", "2c", "1/3", "2/3", 0], ["O", "6k", 0.406, 0.2596, 0.25], ["O", "12l", 0.1051, 0.4447, 0.111]], "relaxed_in": "r²SCAN", "starting_structure": "a guess, made by putting other elements into another crystal's structure, and relaxing or resizing it with learned potentials"}, "ground_state": {"method": "r²SCAN", "program": "our DFT code", "energy_above_hull_meV_per_atom": 0, "magnetic_order": "none"}, "notes_on_the_results": {"notes": ["The basins leave out 4% of the cell, where the density is under 0.001 electrons per bohr³."]}, "run_times": {"this_property": ["Our DFT code, r²SCAN single point with Bader charges (28 atoms, 108 k-points): 56 s on 4 vCPUs (Intel Xeon)."]}}